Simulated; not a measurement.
{"material": "P4₂/mnm ZnF₂(110) on R-3m RbDyO₂(0001)", "family": "junctions of semiconductors and insulators", "design": {"substrate": "RbDyO2", "film": "ZnF2", "fit": 1}, "method": "One abrupt interface between two stoichiometric slabs in vacuum, at 0 K, with the film strained to the substrate. Indices are on the axes of each space group's standard setting. Each crystal was relaxed beforehand in r²SCAN+rVV10 in VASP. The learned potential PET-MAD ranked its faces and endings, and with D3 chose the arrangement, and but for magnetic metals and some other magnets set the film's thinning and inner displacements and each slab's far face, which DFT holds as they are. r²SCAN+rVV10 in our DFT code (PAW, 480 eV, dipole correction) relaxed up to 6 Å on each side of the interface, and the same atoms of each slab alone, for up to three pairs of endings. The values are those of the pair with the highest work of separation less the cost of its two cuts, which is the potential's less what the bare slabs gain in DFT. Band edges are those of the unstrained bulk crystals in HSE06, plus any spin–orbit shift from r²SCAN in VASP, lined up by the atoms' potentials in each slab's middle, and followed to the interface along any field there.", "check_against_measurements": {"summary": "The valence offsets were compared with published measurements on 103 pairs, whatever face was measured, and the conduction offsets on 40, many of them derived from measured gaps. They were 0.91 and 0.93 eV off (root mean square). Half of the valence offsets were within 0.38 eV, but 19 missed by over 1 eV, and the worst by 3.9 eV. Sorted afterwards, those with a face that is said to be made neutral by a partly filled plane, or with a warning of a field, did no better than predicting no change, and those with a gap of over 6 eV were about 1.2 eV off. The work and the dipole are unchecked. About a fifth of the library was added after this comparison: most of its magnets, ordered alloys and semimetals, every crystal of over 24 atoms, and those with Pr, Nd or a noble gas.", "properties": {"valence offset": {"bar": "missed, with a mean error in a change of 0.92 eV, against a bar of 0.35 and 1.76 for predicting no change", "least_change_taken_as_resolved": "0.95 eV"}, "conduction offset": {"bar": "missed, with a mean error in a change of 0.70 eV, against a bar of 0.35 and 1.42 for predicting no change", "least_change_taken_as_resolved": "0.95 eV"}}}, "known_limit": "Where our DFT code holds a lanthanide's 4f shell in the core, it uses pslibrary's PAW files with an added f projector. That projector was set by agreement with VASP, so a repeat in VASP isn't wholly independent.", "warnings": ["The 4f electrons of Dy are held in the core, as for a trivalent atom, by pslibrary's PAW files with an added f projector that was set by agreement with VASP.", "Nothing tests how far the two crystals would react in time, or whether this interface could be grown. Other faces, endings or oxygen contents can give very different values."], "caution": "Some of these results are doubtful; see the notes after them.", "substrate": {"formula": "RbDyO2", "space_group": "R-3m", "lattice_lengths_A": [3.466, 3.466, 19.428], "face": "(0001)", "cells_in_the_ending": 2, "outer_planes_before_relaxing": "Rb, O₂ at 2.1 Å", "on_the_relaxed_bare_face": "each element's outermost atom lies at a depth of 0.0 Å for Rb, 1.8 Å for O and 2.9 Å for Dy", "hse06_gap_eV": 5.04, "r2scan_rvv10_gap_without_spin_orbit_coupling_eV": 4.04, "spin_orbit_coupling_included": true, "bare_ionisation_energy_eV": 2.27, "bare_electron_affinity_eV": -2.76}, "film": {"formula": "ZnF2", "space_group": "P4_2/mnm", "lattice_lengths_A": [4.683, 4.683, 3.132], "face": "(110)", "cells_in_the_ending": 1, "outer_planes_before_relaxing": "F, Zn₂F₂ at 1.3 Å, F at 2.6 Å", "on_the_relaxed_bare_face": "each element's outermost atom lies at a depth of 0.0 Å for F and 1.2 Å for Zn", "note": "The lattice lengths are the unstrained crystal's, and the bare levels the strained film's.", "hse06_gap_eV": 6.15, "r2scan_rvv10_gap_without_spin_orbit_coupling_eV": 4.2, "spin_orbit_coupling_included": true, "bare_ionisation_energy_eV": 10.37, "bare_electron_affinity_eV": 4.22}, "fit": "2 cells of ZnF₂(110) on 4 of RbDyO₂(0001), with [001] along [1-100], in 41.6 Å² and 120 atoms; the film is strained by +4.7% and −4.2% in the plane and +0.6% along its normal", "values": {"valence_offset_eV": -5.02, "conduction_offset_eV": -3.9, "work_of_separation_J_per_m2": 0.37, "shortest_distance_across_A": 2.99, "interface_dipole_eV": 3.08, "alignment": "staggered (type II), with the lower conduction edge in ZnF₂ and the higher valence edge in RbDyO₂"}, "standard_errors": {"valence_offset_eV": 0.2, "conduction_offset_eV": 0.2, "interface_dipole_eV": 0.2}, "definitions": {"valence_offset_eV": "The film's valence edge less the substrate's.", "conduction_offset_eV": "The film's conduction edge less the substrate's.", "work_of_separation_J_per_m2": "The energy to part the interface into two relaxed slabs, with the film still strained.", "shortest_distance_across_A": "The shortest distance between an atom of the substrate and one of the film.", "interface_dipole_eV": "How far joining raises the film's levels against the substrate's, from where a common vacuum level puts them.", "standard_errors": "Rough allowances for tied endings, a field in a slab, charge in r²SCAN's bands or a semimetal's gap on the k-mesh. They aren't statistical, and leave out the method's own error."}, "search": ["the learned potential PET-MAD, with D3's dispersion, relaxed 32 placings, and has a work of separation of 0.79 J/m² for this one", "RbDyO₂(0001) is made neutral by a partly filled outer plane, and ends, before relaxing and in 2 cells of its face, in Rb, O₂ at 2.1 Å", "ZnF₂ ends, before relaxing and in one cell of its face, in F, Zn₂F₂ at 1.3 Å, F at 2.6 Å", "the potential has no spin, and was given Y in place of Dy"], "other_endings": [], "bonding": "shortest distance across 2.99 Å (F–Rb, the film's atom first); contacts within 1.17 times their covalent radii and 0.7 Å of both atoms' shortest: F–Rb 7.2 per nm² at 2.99–3.22 Å", "structure": {"cell_A": [[-5.2, -3.002, 0.0], [3.466, -6.004, 0.0], [0.0, 0.0, 53.76]], "symbols": "Rb O O Dy Dy O O Rb Rb O O Dy Dy O O Rb Rb O O Dy Dy O O Rb Rb O O Dy Dy O O Rb Rb O O Dy Dy O O Rb Rb O O Dy Dy O O Rb F Zn Zn F F F F Zn Zn F F F F Zn Zn F F F F Zn Zn F F F F Zn Zn F F F F Zn Zn F F F F Zn Zn F F F F Zn Zn F F F F Zn Zn F F F F Zn Zn F F F F Zn Zn F F F F Zn Zn F F F", "substrate_atoms": 48, "positions_from_the_learned_potential_A": [[-1.86, -3.08, 6.55], [-3.43, -3.98, 8.5], [-0.07, -4.04, 8.39], [0.01, -2.0, 9.48], [-0.02, -8.01, 9.63], [-1.71, -2.99, 10.75], [3.43, -6.02, 10.7], [-0.0, -4.0, 12.79], [-3.47, -4.0, 12.79], [-1.73, -5.0, 14.89], [-0.0, -2.0, 14.89], [-5.2, -3.0, 16.03], [-1.73, -3.0, 16.03], [-1.73, -1.0, 17.18], [-3.47, -4.0, 17.18], [-0.0, -2.0, 19.27], [-1.73, -5.0, 19.27], [-1.76, -3.02, 21.23], [-3.44, -5.99, 21.28], [-3.49, -4.02, 22.54], [-1.73, -1.0, 22.42], [-0.05, -2.03, 23.51], [-3.42, -1.97, 23.6], [-1.63, -3.01, 25.55], [-0.13, -6.08, 6.55], [-1.69, -6.98, 8.5], [1.66, -7.04, 8.39], [1.74, -5.0, 9.48], [-1.75, -5.01, 9.63], [0.02, -5.99, 10.75], [1.69, -3.02, 10.7], [-1.73, -1.0, 12.79], [-1.73, -7.0, 12.79], [-3.47, -2.0, 14.89], [1.73, -5.0, 14.89], [-3.47, -6.0, 16.03], [-0.0, -6.0, 16.03], [-0.0, -4.0, 17.18], [-1.73, -7.0, 17.18], [1.73, -5.0, 19.27], [-0.0, -8.01, 19.27], [-0.03, -6.02, 21.23], [-1.71, -8.99, 21.29], [-1.75, -7.02, 22.54], [0.0, -4.0, 22.41], [1.68, -5.03, 23.51], [-1.69, -4.97, 23.59], [0.05, -5.92, 25.55], [-4.06, -2.43, 47.21], [-2.32, -5.43, 45.82], [-0.16, -0.18, 46.03], [2.22, -4.29, 46.03], [0.94, -2.07, 46.02], [-4.06, -2.43, 44.6], [-2.32, -5.44, 43.84], [-4.05, -2.43, 42.58], [1.58, -3.19, 42.51], [0.53, -1.38, 42.54], [2.62, -4.99, 42.54], [-2.32, -5.44, 41.21], [-4.05, -2.44, 40.52], [-2.32, -5.44, 39.2], [-0.16, -0.18, 39.2], [2.26, -4.38, 39.19], [0.89, -1.99, 39.19], [-4.05, -2.44, 37.88], [-2.32, -5.44, 37.18], [-4.06, -2.43, 35.86], [1.58, -3.18, 35.86], [0.53, -1.38, 35.86], [2.63, -4.99, 35.86], [-2.32, -5.44, 34.54], [-4.05, -2.44, 33.85], [-2.32, -5.44, 32.53], [-0.16, -0.18, 32.6], [2.27, -4.38, 32.44], [0.89, -1.99, 32.45], [-4.06, -2.43, 31.22], [-2.34, -5.44, 30.4], [-4.07, -2.42, 29.3], [1.58, -3.16, 28.99], [0.47, -1.28, 28.97], [2.66, -5.06, 28.96], [-2.27, -5.38, 27.78], [-1.46, -0.93, 47.21], [0.28, -3.93, 45.82], [-2.76, -1.68, 46.03], [-0.38, -5.79, 46.03], [-1.66, -3.57, 46.02], [-1.46, -0.93, 44.6], [0.28, -3.94, 43.84], [-1.45, -0.93, 42.58], [-1.02, -4.69, 42.51], [-2.06, -2.88, 42.54], [0.02, -6.49, 42.54], [0.28, -3.94, 41.21], [-1.45, -0.93, 40.52], [0.28, -3.94, 39.2], [-2.76, -1.68, 39.2], [-0.34, -5.88, 39.19], [-1.71, -3.49, 39.19], [-1.45, -0.93, 37.88], [0.28, -3.94, 37.18], [-1.46, -0.93, 35.86], [-1.02, -4.68, 35.86], [-2.07, -2.88, 35.86], [0.03, -6.5, 35.86], [0.28, -3.94, 34.54], [-1.45, -0.93, 33.85], [0.28, -3.93, 32.52], [-2.76, -1.68, 32.6], [-0.33, -5.87, 32.43], [-1.71, -3.49, 32.43], [-1.46, -0.93, 31.22], [0.31, -3.91, 30.39], [-1.46, -0.91, 29.3], [-1.02, -4.66, 29.11], [-2.13, -2.77, 28.94], [0.07, -6.57, 28.92], [0.25, -3.92, 27.77]], "relaxed_positions_A": [[-1.86, -3.08, 6.55], [-3.43, -3.98, 8.5], [-0.07, -4.04, 8.39], [0.01, -2.0, 9.48], [-0.02, -8.01, 9.63], [-1.71, -2.99, 10.75], [3.43, -6.02, 10.7], [0.0, -4.0, 12.79], [-3.47, -4.0, 12.79], [-1.73, -5.0, 14.89], [0.0, -2.0, 14.89], [-5.2, -3.0, 16.03], [-1.73, -3.0, 16.03], [-1.73, -1.0, 17.18], [-3.47, -4.0, 17.18], [0.0, -2.0, 19.27], [-1.73, -5.0, 19.27], [-1.78, -3.03, 21.33], [-3.44, -6.0, 21.38], [-3.49, -4.02, 22.6], [-1.74, -1.01, 22.46], [-0.07, -2.05, 23.57], [-3.42, -1.98, 23.67], [-1.64, -3.0, 25.57], [-0.13, -6.08, 6.55], [-1.69, -6.98, 8.5], [1.66, -7.04, 8.39], [1.74, -5.0, 9.48], [-1.75, -5.01, 9.63], [0.02, -5.99, 10.75], [1.69, -3.02, 10.7], [-1.73, -1.0, 12.79], [-1.73, -7.0, 12.79], [-3.47, -2.0, 14.89], [1.73, -5.0, 14.89], [-3.47, -6.0, 16.03], [0.0, -6.0, 16.03], [0.0, -4.0, 17.18], [-1.73, -7.0, 17.18], [1.73, -5.0, 19.27], [0.0, -8.01, 19.27], [-0.04, -6.03, 21.33], [-1.71, -9.0, 21.39], [-1.76, -7.03, 22.6], [-0.01, -4.01, 22.45], [1.67, -5.05, 23.56], [-1.68, -4.98, 23.66], [0.05, -5.95, 25.57], [-4.05, -2.42, 47.15], [-2.31, -5.42, 45.76], [-0.15, -0.16, 45.96], [2.23, -4.27, 45.96], [0.95, -2.06, 45.96], [-4.05, -2.42, 44.53], [-2.31, -5.42, 43.78], [-4.05, -2.42, 42.52], [1.59, -3.17, 42.44], [0.54, -1.36, 42.47], [2.63, -4.98, 42.47], [-2.31, -5.42, 41.14], [-4.05, -2.42, 40.45], [-2.31, -5.42, 39.13], [-0.15, -0.16, 39.13], [2.27, -4.36, 39.13], [0.9, -1.98, 39.13], [-4.05, -2.42, 37.81], [-2.31, -5.42, 37.12], [-4.05, -2.42, 35.8], [1.59, -3.17, 35.8], [0.54, -1.36, 35.8], [2.64, -4.98, 35.8], [-2.31, -5.42, 34.48], [-4.05, -2.42, 33.79], [-2.31, -5.42, 32.43], [-0.14, -0.17, 32.5], [2.28, -4.36, 32.44], [0.9, -1.97, 32.44], [-4.04, -2.41, 31.14], [-2.32, -5.42, 30.37], [-4.05, -2.4, 29.18], [1.6, -3.15, 28.92], [0.51, -1.28, 28.91], [2.67, -5.03, 28.91], [-2.26, -5.37, 27.74], [-1.45, -0.92, 47.15], [0.29, -3.91, 45.76], [-2.75, -1.66, 45.96], [-0.37, -5.77, 45.96], [-1.65, -3.56, 45.96], [-1.45, -0.92, 44.53], [0.29, -3.92, 43.78], [-1.45, -0.92, 42.52], [-1.01, -4.67, 42.44], [-2.06, -2.86, 42.47], [0.03, -6.48, 42.47], [0.29, -3.92, 41.14], [-1.45, -0.92, 40.45], [0.29, -3.92, 39.13], [-2.75, -1.67, 39.13], [-0.33, -5.86, 39.13], [-1.7, -3.48, 39.13], [-1.45, -0.92, 37.81], [0.29, -3.92, 37.12], [-1.45, -0.92, 35.8], [-1.01, -4.67, 35.8], [-2.06, -2.86, 35.8], [0.04, -6.48, 35.8], [0.29, -3.92, 34.48], [-1.45, -0.92, 33.79], [0.29, -3.92, 32.43], [-2.75, -1.67, 32.5], [-0.32, -5.86, 32.42], [-1.7, -3.48, 32.42], [-1.45, -0.92, 31.15], [0.31, -3.9, 30.37], [-1.43, -0.9, 29.2], [-1.0, -4.65, 29.04], [-2.1, -2.76, 28.88], [0.09, -6.54, 28.87], [0.26, -3.91, 27.74]], "largest_force_eV_per_A": 0.051}, "notes_on_the_results": {"warnings": ["Alone, the slab of RbDyO₂ has states deep in its gap, as a face that isn't fully reconstructed does. Its bare levels, the dipole and the work may therefore be far from a real surface's, and so may the line-up where the crystals hardly bond.", "In r²SCAN's narrower gaps the two crystals' bands overlap, so charge that passes between them may make the offsets too small."]}, "run_times": ["structure search with the learned potential PET-MAD and D3 (120 atoms): 252 s on 16 vCPUs (AMD EPYC).", "r²SCAN+rVV10 potentials and edges of a bulk crystal in our DFT code, 2 runs (4 to 6 atoms): 5 to 6 s each on 16 vCPUs (AMD EPYC).", "HSE06 band edges of a bulk crystal in our DFT code (4 atoms): 16 s on 16 vCPUs (AMD EPYC).", "HSE06 band edges of a bulk crystal in our DFT code (6 atoms): 7 s on 16 vCPUs (AMD EPYC).", "r²SCAN+rVV10 relaxation of a slab in our DFT code, 2 runs (72 to 120 atoms): 31 to 434 s each on 16 vCPUs (AMD EPYC).", "r²SCAN+rVV10 single point of a slab in our DFT code, 3 runs (48 to 120 atoms): 28 to 295 s each on 16 vCPUs (AMD EPYC, Intel Xeon).", "r²SCAN+rVV10 relaxation of a slab in our DFT code (48 atoms): 105 s on 16 vCPUs (Intel Xeon)."]}